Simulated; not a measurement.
{"property": "wetting of a surface by a metal: the energies of its first pseudomorphic layers", "metal": "Zn", "substrate": "bare TiN(111), ending in Ti", "series": ["Whole layers on bare TiN(111), ending in Ti, by the metal", "Whole layers of Zn, by the substrate"], "slab": "The slab was cut from the bulk crystal, with 7 atomic layers, of which 4 are Ti. The lowest 3 are held at the bulk's places. A held layer of O covers its back. Its cell has 8 atoms. This slab's lowest state is magnetic in r²SCAN+rVV10, and more weakly so in RPBE, which wasn't checked against a measurement.", "method": "Plane-wave PAW DFT, with a dipole correction, a 16×16 k-mesh and 0.15 eV of Gaussian smearing, from which the energies are extrapolated to none. r²SCAN+rVV10 (cutoff 570 eV) chose the structures. PBEsol (510 eV), rev-vdW-DF2 (510 eV) and RPBE (510 eV) relaxed those again wherever they give a value, with no wider search. All are on r²SCAN+rVV10's lattice. In the DFT code each final energy had a search for lower electronic states with collinear spins, which doesn't try every magnetic order. There is no spin–orbit, zero-point or thermal term, and no vibrations were calculated. The free atom is in each method's lowest state, which needn't be the real atom's.", "search": "Each layer has one atom in the face's smallest cell. It was relaxed from several symmetric places on each of the lowest stacks so far. Each method then relaxed the best again from a shifted start with no symmetry, while the other places may be saddles. The face's smallest cell allows nothing with a longer period, such as a slightly denser or looser layer, a dislocation, a ripple, or an alloy or antiferromagnetic order within a layer, any of which could lie lower. The clean face is unreconstructed too, which favours wetting where the real one reconstructs.", "definitions": "A layer's energy is the best stack's with it less the best without it, for each atom, over the unstrained bulk metal. If the first is negative, a whole layer is lower than large islands on this bare surface, so the metal wets it in equilibrium. If it's positive, this pseudomorphic layer alone doesn't wet.", "known_errors": "This method missed our own mark against measurements. In r²SCAN+rVV10 the first layer's sign gave the observed growth in 29 of 35 pairs, and wrongly said 'wets' in 1 and 'does not wet' in 5, while guessing that metals alone are wetted gets 29. Most of the latter misses are cobalt's. Real growth needn't be in equilibrium, and no nitride or carbide was among those pairs. On twelve of their own faces, metals' layers, which should be zero, were within 0.04 eV of it (about 1% of their cohesive energies). The smallest cell can hold a layer that isn't stable. ", "doubts": ["Some of these results are doubtful; see the notes after them."], "layers'_energies_over_the_bulk_metal_eV": {"layer 1": {"r²SCAN+rVV10": -0.68, "PBEsol": -0.7, "rev-vdW-DF2": -0.78, "RPBE": -0.74}, "layer 2": {"r²SCAN+rVV10": 0.02, "PBEsol": 0.02, "rev-vdW-DF2": -0.03, "RPBE": -0.06}, "layer 3": {"r²SCAN+rVV10": 0.03, "PBEsol": 0.03, "rev-vdW-DF2": 0.01, "RPBE": -0.01}}, "agreement_on_the_sign": {"layer 1": "all 4 methods agree", "layer 2": "too close to tell, as a value is within 0.04 eV of zero", "layer 3": "too close to tell, as a value is within 0.04 eV of zero"}, "first_layer's_change_of_the_surface_energy_J_per_m2": {"r²SCAN+rVV10": -1.42, "PBEsol": -1.46, "rev-vdW-DF2": -1.61, "RPBE": -1.53}, "first_layer's_binding_against_free_atoms_eV": {"r²SCAN+rVV10": 2.37, "PBEsol": 2.29, "rev-vdW-DF2": 1.88, "RPBE": 1.48}, "free_atom's_unpaired_electrons": {"r²SCAN+rVV10": 0.0, "PBEsol": 0.0, "rev-vdW-DF2": 0.0, "RPBE": 0.0}, "bulk_metal_cohesive_energy_eV": {"r²SCAN+rVV10": 1.69, "PBEsol": 1.58, "rev-vdW-DF2": 1.1, "RPBE": 0.74}, "in_r²SCAN+rVV10": {"surface_cell_ang": [[2.587, -1.494], [0.0, 2.987]], "bulk_metal": "hcp, with a = 2.595 Å and c = 4.881 Å", "principal_strains_of_the_layers_percent": {"against its own hcp (0001)": [15.1, 15.1], "against fcc (111) at the same volume per atom": [9.8, 9.8]}, "clean_slab": {"work_function_eV": 4.57}, "with 1 layer": {"neighbours_beneath_from_the_first_layer_up": ["3 Ti at 2.72 Å, and straight above Ti at a depth of 4.46 Å"], "top_layer's_other_places_over_this_one_eV": {"3 Ti at 2.76 Å, and straight above N at a depth of 3.29 Å": 0.12, "1 Ti at 2.64 Å, and straight above Ti at a depth of 2.64 Å": 0.84}, "bader_charges_from_the_first_layer_up_e": [-0.48], "Hirshfeld_moments_from_the_first_layer_up_muB": [0.0], "work_function_eV": 4.43, "atoms_ang": ["O 0.000 0.000 2.000", "Ti 1.725 0.000 2.950", "N 0.862 1.494 4.170", "Ti 0.000 0.000 5.389", "N 1.725 0.000 6.616", "Ti 0.862 1.494 7.855", "N 0.000 0.000 9.080", "Ti 1.725 0.000 10.205", "Zn 3.449 -2.987 12.310"]}, "with 2 layers": {"neighbours_beneath_from_the_first_layer_up": ["3 Ti at 2.75 Å, and straight above Ti at a depth of 4.49 Å", "3 Zn at 2.65 Å, and straight above Ti at a depth of 4.16 Å"], "bader_charges_from_the_first_layer_up_e": [-0.46, -0.02], "Hirshfeld_moments_from_the_first_layer_up_muB": [0.0, 0.0], "work_function_eV": 4.51, "atoms_ang": ["O 0.000 0.000 2.000", "Ti 1.725 0.000 2.950", "N 0.862 1.494 4.170", "Ti 0.000 0.000 5.389", "N 1.725 0.000 6.619", "Ti 0.862 1.494 7.856", "N 0.000 0.000 9.081", "Ti 1.725 0.000 10.202", "Zn 3.449 -2.987 12.345", "Zn 4.311 -4.481 14.358"]}, "with 3 layers": {"neighbours_beneath_from_the_first_layer_up": ["3 Ti at 2.76 Å, and straight above Ti at a depth of 4.50 Å", "3 Zn at 2.62 Å, and straight above Ti at a depth of 4.13 Å", "3 Zn at 2.63 Å, and straight above Zn at a depth of 3.96 Å"], "bader_charges_from_the_first_layer_up_e": [-0.46, -0.03, 0.01], "Hirshfeld_moments_from_the_first_layer_up_muB": [0.0, 0.0, 0.0], "work_function_eV": 4.46, "atoms_ang": ["O 0.000 0.000 2.000", "Ti 1.725 0.000 2.950", "N 0.862 1.494 4.170", "Ti 0.000 0.000 5.389", "N 1.725 0.000 6.622", "Ti 0.862 1.494 7.858", "N 0.000 0.000 9.080", "Ti 1.725 0.000 10.203", "Zn 3.449 -2.987 12.360", "Zn 4.312 -4.480 14.338", "Zn 6.036 -7.468 16.319"]}}, "notes_on_the_results": {"doubts": ["The clean slab is magnetic in r²SCAN+rVV10, PBEsol, rev-vdW-DF2 and RPBE, which may be an artefact, and the energies there include whatever of that magnetism the metal quenches."]}, "run_times": ["r²SCAN+rVV10 relaxation of a clean slab (8 atoms): 151 s on 16 vCPUs (AMD EPYC).", "r²SCAN+rVV10 relaxation of whole layers, with the search for lower states, in the DFT code, 27 runs (9 to 11 atoms): 112 to 533 s each on 8 vCPUs (AMD EPYC, Intel Xeon).", "r²SCAN+rVV10 relaxation of whole layers from a shifted start, with no symmetry, in the DFT code, 3 runs (9 to 11 atoms): 90 to 120 s each on 8 vCPUs (AMD EPYC).", "PBEsol relaxation of a clean slab (8 atoms): 11 s on 16 vCPUs (AMD EPYC).", "PBEsol relaxation of whole layers, with the search for lower states, in the DFT code, 3 runs (9 to 11 atoms): 92 to 124 s each on 8 vCPUs (AMD EPYC, Intel Xeon).", "PBEsol relaxation of whole layers from a shifted start, with no symmetry, in the DFT code, 3 runs (9 to 11 atoms): 60 to 73 s each on 8 vCPUs (AMD EPYC).", "rev-vdW-DF2 relaxation of a clean slab (8 atoms): 10 s on 16 vCPUs (AMD EPYC).", "rev-vdW-DF2 relaxation of whole layers, with the search for lower states, in the DFT code, 3 runs (9 to 11 atoms): 94 to 151 s each on 8 vCPUs (AMD EPYC).", "rev-vdW-DF2 relaxation of whole layers from a shifted start, with no symmetry, in the DFT code, 3 runs (9 to 11 atoms): 45 to 78 s each on 8 vCPUs (AMD EPYC).", "RPBE relaxation of a clean slab (8 atoms): 12 s on 16 vCPUs (AMD EPYC).", "RPBE relaxation of whole layers, with the search for lower states, in the DFT code, 3 runs (9 to 11 atoms): 84 to 184 s each on 8 vCPUs (AMD EPYC).", "RPBE relaxation of whole layers from a shifted start, with no symmetry, in the DFT code, 3 runs (9 to 11 atoms): 54 to 91 s each on 8 vCPUs (AMD EPYC).", "r²SCAN+rVV10 single point of a clean slab, with the search for lower states, in the DFT code (8 atoms): 94 s on 16 vCPUs (AMD EPYC).", "r²SCAN+rVV10 states of a free atom in the DFT code (1 atoms): 24 s on 8 vCPUs (AMD EPYC).", "r²SCAN+rVV10 relaxation of a bulk metal in the DFT code (2 atoms): 16 s on 8 vCPUs (AMD EPYC).", "PBEsol single point of a clean slab, with the search for lower states, in the DFT code (8 atoms): 49 s on 16 vCPUs (AMD EPYC).", "PBEsol states of a free atom in the DFT code (1 atoms): 13 s on 8 vCPUs (AMD EPYC).", "PBEsol relaxation of a bulk metal in the DFT code (2 atoms): 9 s on 8 vCPUs (AMD EPYC).", "rev-vdW-DF2 single point of a clean slab, with the search for lower states, in the DFT code (8 atoms): 74 s on 16 vCPUs (AMD EPYC).", "rev-vdW-DF2 states of a free atom in the DFT code (1 atoms): 20 s on 8 vCPUs (AMD EPYC).", "rev-vdW-DF2 relaxation of a bulk metal in the DFT code (2 atoms): 12 s on 8 vCPUs (AMD EPYC).", "RPBE single point of a clean slab, with the search for lower states, in the DFT code (8 atoms): 52 s on 16 vCPUs (AMD EPYC).", "RPBE states of a free atom in the DFT code (1 atoms): 15 s on 8 vCPUs (AMD EPYC).", "RPBE relaxation of a bulk metal in the DFT code (2 atoms): 10 s on 8 vCPUs (AMD EPYC)."]}